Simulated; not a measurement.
{"material": "I-43d Bi₄Si₃O₁₂(110) on P4/nmm CaHI(001)", "family": "junctions of semiconductors and insulators", "design": {"substrate": "CaHI", "film": "Bi4Si3O12", "fit": 1}, "method": "One abrupt interface between two stoichiometric slabs in vacuum, at 0 K, with the film strained to the substrate. Indices are on the axes of each space group's standard setting. Each crystal was relaxed beforehand in r²SCAN+rVV10 in VASP. The learned potential PET-MAD ranked its faces and endings, and with D3 chose the arrangement, and but for magnetic metals and some other magnets set the film's thinning and inner displacements and each slab's far face, which DFT holds as they are. r²SCAN+rVV10 in our DFT code (PAW, 480 eV, dipole correction) relaxed up to 6 Å on each side of the interface, and the same atoms of each slab alone, for up to three pairs of endings. The values are those of the pair with the highest work of separation less the cost of its two cuts, which is the potential's less what the bare slabs gain in DFT. Band edges are those of the unstrained bulk crystals in HSE06, plus any spin–orbit shift, lined up by the atoms' potentials in each slab's middle, and followed to the interface along any field there. The spin–orbit shifts of Bi₄Si₃O₁₂ are HSE06's own, on that build. They're how far the whole zone's edges move, against the mean potential, when the coupling is turned on. The spin–orbit shifts of CaHI are from r²SCAN in VASP.", "check_against_measurements": {"summary": "The valence offsets were compared with published measurements on 103 pairs, whatever face was measured, and the conduction offsets on 40, many of them derived from measured gaps. They were 0.91 and 0.93 eV off (root mean square). Half of the valence offsets were within 0.38 eV, but 19 missed by over 1 eV, and the worst by 3.9 eV. Sorted afterwards, those with a face that is said to be made neutral by a partly filled plane, or with a warning of a field, did no better than predicting no change, and those with a gap of over 6 eV were about 1.2 eV off. The work and the dipole are unchecked. About a fifth of the library was added after this comparison: most of its magnets, ordered alloys and semimetals, every crystal of over 24 atoms, and those with Pr, Nd or a noble gas.", "properties": {"valence offset": {"bar": "missed, with a mean error in a change of 0.92 eV, against a bar of 0.35 and 1.76 for predicting no change", "least_change_taken_as_resolved": "0.95 eV"}, "conduction offset": {"bar": "missed, with a mean error in a change of 0.70 eV, against a bar of 0.35 and 1.42 for predicting no change", "least_change_taken_as_resolved": "0.95 eV"}}}, "warnings": ["Only those faces of Bi₄Si₃O₁₂ that have small cells were tried, so it may have one of lower energy.", "Nothing tests how far the two crystals would react in time, or whether this interface could be grown. Other faces, endings or oxygen contents can give very different values."], "caution": "Some of these results are doubtful; see the notes after them.", "substrate": {"formula": "CaHI", "space_group": "P4/nmm", "lattice_lengths_A": [4.012, 4.012, 8.758], "face": "(001)", "cells_in_the_ending": 1, "outer_planes_before_relaxing": "I, Ca at 1.6 Å, H₂ at 2.8 Å", "on_the_relaxed_bare_face": "each element's outermost atom lies at a depth of 0.0 Å for I, 1.6 Å for Ca and 2.8 Å for H", "hse06_gap_eV": 3.91, "r2scan_rvv10_gap_without_spin_orbit_coupling_eV": 3.6, "spin_orbit_coupling_included": true, "bare_ionisation_energy_eV": 6.61, "bare_electron_affinity_eV": 2.7}, "film": {"formula": "Bi4Si3O12", "space_group": "I-43d", "lattice_lengths_A": [10.239, 10.239, 10.239], "face": "(110)", "cells_in_the_ending": 1, "outer_planes_before_relaxing": "O, Bi at 0.6 Å, O at 1.1 Å, BiSiO₂ at 1.7 Å (the cut goes through a plane of Bi₂, and leaves it partly filled, with Bi)", "on_the_relaxed_bare_face": "each element's outermost atom lies at a depth of 0.0 Å for O, 0.8 Å for Bi and 1.3 Å for Si", "note": "The lattice lengths are the unstrained crystal's, and the bare levels the strained film's.", "hse06_gap_eV": 4.69, "r2scan_rvv10_gap_without_spin_orbit_coupling_eV": 4.54, "spin_orbit_coupling_included": true, "bare_ionisation_energy_eV": 7.37, "bare_electron_affinity_eV": 2.68}, "fit": "2 cells of Bi₄Si₃O₁₂(110) on 9 of CaHI(001), with [1-1-1] along [120], in 144.8 Å² and 352 atoms; the film is strained by +1.8% and −4.0% in the plane and +0.9% along its normal", "values": {"valence_offset_eV": -1.4, "conduction_offset_eV": -0.63, "work_of_separation_J_per_m2": 0.22, "shortest_distance_across_A": 2.12, "interface_dipole_eV": -0.65, "alignment": "staggered (type II), with the lower conduction edge in Bi₄Si₃O₁₂ and the higher valence edge in CaHI"}, "standard_errors": {}, "definitions": {"valence_offset_eV": "The film's valence edge less the substrate's.", "conduction_offset_eV": "The film's conduction edge less the substrate's.", "work_of_separation_J_per_m2": "The energy to part the interface into two relaxed slabs, with the film still strained.", "shortest_distance_across_A": "The shortest distance between an atom of the substrate and one of the film.", "interface_dipole_eV": "How far joining raises the film's levels against the substrate's, from where a common vacuum level puts them."}, "search": ["the learned potential PET-MAD, with D3's dispersion, relaxed 32 placings, and has a work of separation of 0.29 J/m² for this one", "CaHI ends, before relaxing and in one cell of its face, in I, Ca at 1.6 Å, H₂ at 2.8 Å", "Bi₄Si₃O₁₂ ends, before relaxing and in one cell of its face, in O, Bi at 0.6 Å, O at 1.1 Å, BiSiO₂ at 1.7 Å (the cut goes through a plane of Bi₂, and leaves it partly filled, with Bi)"], "other_endings": [], "bonding": "shortest distance across 2.12 Å (O–Ca, the film's atom first); contacts within 1.17 times their covalent radii and 0.7 Å of both atoms' shortest: O–Ca 0.7 per nm² at 2.12 Å, Bi–I 0.7 per nm² at 3.30 Å", "structure": {"cell_A": [[4.012, 8.023, 0.0], [-16.046, 4.012, 0.0], [0.0, 0.0, 57.6]], "symbols": "I Ca H H Ca I I Ca H H Ca I I Ca H H Ca I I Ca H H Ca I I Ca H H Ca I I Ca H H Ca I I Ca H H Ca I I Ca H H Ca I I Ca H H Ca I I Ca H H Ca I I Ca H H Ca I I Ca H H Ca I I Ca H H Ca I I Ca H H Ca I I Ca H H Ca I I Ca H H Ca I I Ca H H Ca I I Ca H H Ca I I Ca H H Ca I I Ca H H Ca I I Ca H H Ca I I Ca H H Ca I I Ca H H Ca I I Ca H H Ca I I Ca H H Ca I I Ca H H Ca I I Ca H H Ca I O Bi O Si O O Bi O O Si O O Bi O O Si O O Bi Bi O O Si O O Bi O O Si O O Bi O O Si O O Bi Bi O O Si O O Bi O O Si O O Bi O O Si O O Bi Bi O O Si O O Bi O O Si O O Bi O O Si O O Bi Bi O O Si O O Bi O O Si O O Bi O O Si O Bi O O Bi O Si O O Bi O O Si O O Bi O O Si O O Bi Bi O O Si O O Bi O O Si O O Bi O O Si O O Bi Bi O O Si O O Bi O O Si O O Bi O O Si O O Bi Bi O O Si O O Bi O O Si O O Bi O O Si O O Bi Bi O O Si O O Bi O O Si O O Bi O O Si O Bi O", "substrate_atoms": 162, "positions_from_the_learned_potential_A": [[-10.03, 4.01, 6.68], [-12.03, 6.02, 8.27], [-12.03, 4.01, 9.48], [-10.03, 6.02, 9.48], [-10.03, 4.01, 10.69], [-12.03, 6.02, 12.26], [-10.03, 4.01, 15.45], [-12.03, 6.02, 17.02], [-12.03, 4.01, 18.24], [-10.03, 6.02, 18.24], [-10.03, 4.01, 19.45], [-12.03, 6.02, 21.02], [-10.03, 4.01, 24.21], [-12.05, 6.02, 25.73], [-12.07, 3.99, 26.9], [-10.03, 6.04, 26.9], [-10.09, 4.05, 28.05], [-11.99, 5.95, 29.64], [-10.03, 8.02, 6.68], [-12.03, 10.03, 8.27], [-12.03, 8.02, 9.48], [-10.03, 10.03, 9.48], [-10.03, 8.02, 10.69], [-12.03, 10.03, 12.26], [-10.03, 8.02, 15.45], [-12.03, 10.03, 17.02], [-12.03, 8.02, 18.24], [-10.03, 10.03, 18.24], [-10.03, 8.02, 19.45], [-12.03, 10.03, 21.02], [-10.03, 8.02, 24.21], [-12.05, 10.03, 25.74], [-12.03, 8.02, 26.94], [-10.05, 10.03, 26.94], [-10.04, 8.03, 28.12], [-11.99, 10.0, 29.76], [-6.01, 4.01, 6.68], [-8.02, 6.02, 8.27], [-8.02, 4.01, 9.48], [-6.02, 6.02, 9.48], [-6.02, 4.01, 10.69], [-8.02, 6.02, 12.26], [-6.02, 4.01, 15.45], [-8.02, 6.02, 17.02], [-8.02, 4.01, 18.24], [-6.02, 6.02, 18.24], [-6.02, 4.01, 19.45], [-8.02, 6.02, 21.02], [-6.02, 4.01, 24.21], [-8.01, 6.01, 25.72], [-8.05, 4.04, 26.97], [-6.05, 6.02, 27.0], [-6.05, 4.02, 28.15], [-8.1, 6.08, 29.75], [-6.01, 8.02, 6.68], [-8.02, 10.03, 8.27], [-8.02, 8.02, 9.48], [-6.02, 10.03, 9.48], [-6.02, 8.02, 10.69], [-8.02, 10.03, 12.26], [-6.02, 8.02, 15.45], [-8.02, 10.03, 17.02], [-8.02, 8.02, 18.24], [-6.02, 10.03, 18.24], [-6.02, 8.02, 19.45], [-8.02, 10.03, 21.02], [-6.02, 8.02, 24.21], [-8.03, 10.02, 25.73], [-8.04, 8.02, 26.95], [-6.05, 10.04, 26.96], [-6.07, 8.03, 28.17], [-8.07, 10.02, 29.73], [-2.0, 4.01, 6.68], [-4.01, 6.02, 8.27], [-4.01, 4.01, 9.48], [-2.01, 6.02, 9.48], [-2.01, 4.01, 10.69], [-4.01, 6.02, 12.26], [-2.01, 4.01, 15.45], [-4.01, 6.02, 17.02], [-4.01, 4.01, 18.24], [-2.01, 6.02, 18.24], [-2.01, 4.01, 19.45], [-4.01, 6.02, 21.02], [-2.01, 4.01, 24.21], [-3.96, 6.06, 25.87], [-4.01, 4.01, 27.04], [-2.01, 5.89, 27.01], [-1.97, 4.01, 28.18], [-4.23, 5.9, 29.94], [-2.0, 8.02, 6.68], [-4.01, 10.03, 8.27], [-4.01, 8.02, 9.48], [-6.02, 2.01, 9.48], [-2.01, 8.02, 10.69], [-8.02, 2.01, 12.26], [-2.01, 8.02, 15.45], [-8.02, 2.01, 17.02], [-4.01, 8.02, 18.24], [-6.02, 2.01, 18.24], [-2.01, 8.02, 19.45], [-8.02, 2.01, 21.02], [-2.01, 8.02, 24.21], [-3.96, 9.97, 25.86], [-4.16, 8.02, 27.03], [-6.03, 2.13, 27.01], [-2.09, 8.04, 29.86], [-8.22, 2.2, 29.77], [-14.04, 4.01, 6.68], [0.0, 2.0, 8.27], [-16.04, 4.01, 9.48], [-14.04, 6.02, 9.48], [-14.04, 4.01, 10.69], [-0.0, 2.01, 12.26], [-14.04, 4.01, 15.45], [-0.0, 2.01, 17.02], [0.0, 0.0, 18.24], [-14.04, 6.02, 18.24], [-14.04, 4.01, 19.45], [-0.0, 2.01, 21.02], [-14.04, 4.01, 24.21], [-0.01, 2.02, 25.75], [-16.03, 4.01, 26.96], [-14.04, 6.01, 26.94], [-14.04, 4.01, 28.15], [0.07, 1.97, 29.79], [-14.04, 8.02, 6.68], [0.0, 6.02, 8.27], [0.0, 4.01, 9.48], [2.0, 6.02, 9.48], [2.01, 4.01, 10.69], [-0.0, 6.02, 12.26], [2.01, 4.01, 15.45], [-0.0, 6.02, 17.02], [-0.0, 4.01, 18.24], [2.01, 6.02, 18.24], [2.01, 4.01, 19.45], [-0.0, 6.02, 21.02], [2.01, 4.01, 24.21], [-0.05, 6.08, 25.89], [0.04, 3.99, 27.0], [2.04, 5.99, 27.0], [-13.99, 7.96, 28.18], [0.11, 5.92, 29.75], [2.01, 8.02, 6.68], [-4.01, 2.0, 8.27], [0.0, 8.02, 9.48], [-2.01, 2.01, 9.48], [2.01, 8.02, 10.69], [-4.01, 2.01, 12.26], [2.01, 8.02, 15.45], [-4.01, 2.01, 17.02], [-0.0, 8.02, 18.24], [-2.01, 2.01, 18.24], [2.01, 8.02, 19.45], [-4.01, 2.01, 21.02], [2.01, 8.02, 24.21], [-4.06, 1.96, 25.87], [0.18, 8.03, 26.99], [-1.98, 2.02, 27.0], [2.06, 8.03, 28.17], [-3.85, 2.09, 29.85], [2.95, 6.98, 50.92], [1.95, 4.9, 50.3], [0.0, 4.23, 49.97], [2.29, 7.8, 49.71], [-2.8, 0.96, 49.91], [1.43, 6.53, 49.03], [-14.33, 3.77, 49.38], [-2.24, 5.48, 49.24], [-11.51, 6.54, 48.67], [-1.08, 4.47, 48.78], [-0.54, 0.29, 48.67], [-1.71, 3.04, 48.29], [-3.77, 1.9, 48.34], [-13.58, 8.17, 48.26], [-14.09, 5.59, 48.32], [-12.91, 6.69, 47.92], [-10.47, 10.62, 47.61], [-0.36, 5.04, 47.4], [1.6, 5.82, 46.85], [-0.34, 1.73, 47.03], [-2.53, 1.01, 46.59], [-12.71, 6.48, 46.31], [-11.14, 10.59, 46.12], [-12.1, 9.29, 45.97], [-12.05, 11.91, 45.83], [-1.98, 6.14, 45.82], [0.03, 7.08, 45.57], [1.32, 4.25, 45.32], [0.75, 8.49, 45.19], [-9.93, 10.63, 45.02], [-4.32, 1.58, 44.74], [-12.48, 7.69, 44.52], [-0.22, 2.29, 44.47], [-1.23, 4.66, 44.46], [0.16, 3.86, 44.26], [-12.32, 5.23, 43.93], [1.73, 8.24, 43.91], [-0.18, 0.41, 43.35], [-3.18, 3.41, 43.35], [-11.31, 9.24, 42.8], [0.72, 4.23, 42.78], [-12.88, 4.86, 42.44], [-14.27, 5.66, 42.24], [-9.25, 11.31, 42.23], [0.56, 6.69, 42.18], [2.7, 6.59, 41.96], [-0.91, 1.6, 41.68], [-12.27, 9.48, 41.51], [-1.71, 7.3, 41.35], [-12.99, 8.07, 41.09], [1.04, 3.16, 40.89], [-2.96, 2.94, 40.86], [0.83, 8.37, 40.78], [-2.13, 1.58, 40.6], [0.52, 5.52, 40.3], [-11.49, 10.07, 40.2], [-3.43, 4.71, 39.72], [-1.42, 8.72, 39.68], [-13.5, 6.06, 39.2], [-1.49, 1.51, 39.1], [-0.12, 5.59, 38.8], [-1.17, 4.35, 38.63], [-0.96, 6.95, 38.54], [3.05, 7.17, 38.51], [-14.99, 4.06, 38.3], [-3.72, 3.35, 37.99], [-14.29, 5.46, 37.92], [1.12, 5.69, 37.77], [0.66, 2.55, 37.47], [-1.49, 2.7, 37.2], [-11.13, 7.33, 37.1], [-12.23, 9.69, 37.17], [-10.85, 8.92, 36.89], [2.72, 8.2, 36.59], [-13.32, 5.32, 36.58], [-1.05, 7.38, 36.05], [1.83, 4.29, 36.28], [-0.36, 4.39, 35.7], [-10.39, 9.28, 35.34], [2.36, 7.7, 35.08], [0.94, 8.47, 34.75], [1.89, 6.12, 34.96], [-14.4, 4.0, 34.85], [-2.32, 5.6, 34.55], [-11.77, 6.61, 34.22], [-1.19, 4.44, 34.28], [3.55, 7.93, 34.04], [-1.87, 2.99, 34.03], [-3.76, 2.11, 33.73], [1.77, 3.56, 34.15], [-13.81, 5.16, 33.21], [-13.17, 6.64, 33.34], [-0.33, 4.95, 33.01], [1.72, 5.29, 32.82], [-13.02, 7.6, 32.04], [-7.07, 4.97, 50.92], [-8.08, 2.89, 50.3], [-6.02, 10.24, 49.97], [-7.73, 5.79, 49.71], [-8.82, 6.97, 49.91], [-8.6, 4.52, 49.03], [-4.3, 5.78, 49.38], [-12.27, 3.47, 49.24], [-1.48, 8.55, 48.67], [-7.09, 10.49, 48.78], [-6.56, 6.31, 48.67], [-7.73, 9.06, 48.29], [-9.79, 7.92, 48.34], [-7.56, 2.15, 48.26], [-4.07, 7.6, 48.32], [-2.89, 8.69, 47.92], [-4.45, 4.61, 47.61], [-10.39, 3.04, 47.4], [-8.43, 3.81, 46.85], [-6.35, 7.75, 47.03], [-8.54, 7.03, 46.59], [-2.68, 8.49, 46.31], [-5.12, 4.58, 46.12], [-6.08, 3.27, 45.97], [-6.04, 5.89, 45.83], [-12.01, 4.14, 45.82], [-10.0, 5.08, 45.57], [-8.71, 2.24, 45.32], [-9.28, 6.48, 45.19], [-3.92, 4.61, 45.02], [-10.34, 7.59, 44.74], [-6.46, 1.68, 44.52], [-6.24, 8.31, 44.47], [-7.25, 10.68, 44.46], [-5.86, 9.88, 44.26], [-2.29, 7.24, 43.93], [-8.3, 6.24, 43.91], [-6.19, 6.43, 43.35], [-9.2, 9.43, 43.35], [-5.29, 3.23, 42.8], [-5.3, 10.25, 42.78], [-2.85, 6.87, 42.44], [-4.24, 7.67, 42.24], [-3.23, 5.3, 42.23], [-9.47, 4.69, 42.18], [-7.33, 4.59, 41.96], [-6.93, 7.62, 41.68], [-6.25, 3.46, 41.51], [-11.74, 5.29, 41.35], [-6.97, 2.05, 41.09], [-4.98, 9.18, 40.89], [-8.98, 8.96, 40.86], [-9.19, 6.36, 40.78], [-8.14, 7.6, 40.6], [-9.51, 3.52, 40.3], [-5.47, 4.05, 40.2], [-9.44, 10.73, 39.72], [-11.45, 6.71, 39.68], [-3.47, 8.07, 39.2], [-7.51, 7.53, 39.1], [-10.15, 3.59, 38.8], [-7.18, 10.37, 38.63], [-10.99, 4.95, 38.54], [-6.98, 5.16, 38.51], [-4.97, 6.07, 38.3], [-9.68, 9.39, 37.93], [-4.24, 7.46, 37.92], [-8.95, 3.55, 37.71], [-5.29, 8.59, 37.44], [-7.48, 8.72, 37.22], [-1.08, 9.28, 37.16], [-6.27, 3.6, 37.17], [-4.86, 2.85, 36.94], [-7.27, 6.21, 36.59], [-3.25, 7.22, 36.64], [-11.14, 5.43, 35.98], [-8.22, 2.28, 36.11], [-6.22, 9.96, 35.37], [-4.33, 3.21, 35.43], [-7.75, 5.78, 35.1], [-9.06, 6.72, 34.78], [-8.49, 4.27, 35.0], [-4.39, 6.04, 34.96], [-12.17, 3.55, 34.87], [-1.72, 8.67, 34.45], [-7.18, 10.48, 34.15], [-6.61, 5.73, 33.98], [-8.06, 9.27, 33.55], [-9.88, 8.21, 33.6], [-7.5, 2.17, 33.54], [-4.14, 7.68, 33.73], [-2.9, 8.65, 33.32], [-10.33, 3.15, 32.96], [-8.4, 3.86, 32.81], [-2.3, 8.42, 31.87]], "relaxed_positions_A": [[-10.03, 4.01, 6.68], [-12.03, 6.02, 8.27], [-12.03, 4.01, 9.48], [-10.03, 6.02, 9.48], [-10.03, 4.01, 10.69], [-12.03, 6.02, 12.26], [-10.03, 4.01, 15.45], [-12.03, 6.02, 17.02], [-12.03, 4.01, 18.24], [-10.03, 6.02, 18.24], [-10.03, 4.01, 19.45], [-12.03, 6.02, 21.02], [-10.03, 4.01, 24.21], [-12.05, 6.02, 25.71], [-12.07, 4.0, 26.9], [-10.01, 6.05, 26.9], [-10.09, 4.06, 28.02], [-11.97, 5.95, 29.63], [-10.03, 8.02, 6.68], [-12.03, 10.03, 8.27], [-12.03, 8.02, 9.48], [-10.03, 10.03, 9.48], [-10.03, 8.02, 10.69], [-12.03, 10.03, 12.26], [-10.03, 8.02, 15.45], [-12.03, 10.03, 17.02], [-12.03, 8.02, 18.24], [-10.03, 10.03, 18.24], [-10.03, 8.02, 19.45], [-12.03, 10.03, 21.02], [-10.03, 8.02, 24.21], [-12.05, 10.04, 25.72], [-12.03, 8.03, 26.94], [-10.05, 10.03, 26.94], [-10.04, 8.04, 28.09], [-12.0, 10.02, 29.79], [-6.01, 4.01, 6.68], [-8.02, 6.02, 8.27], [-8.02, 4.01, 9.48], [-6.02, 6.02, 9.48], [-6.02, 4.01, 10.69], [-8.02, 6.02, 12.26], [-6.02, 4.01, 15.45], [-8.02, 6.02, 17.02], [-8.02, 4.01, 18.24], [-6.02, 6.02, 18.24], [-6.02, 4.01, 19.45], [-8.02, 6.02, 21.02], [-6.02, 4.01, 24.21], [-8.0, 6.02, 25.7], [-8.03, 4.05, 26.98], [-6.04, 6.03, 27.02], [-6.03, 4.05, 28.16], [-8.1, 6.12, 29.81], [-6.01, 8.02, 6.68], [-8.02, 10.03, 8.27], [-8.02, 8.02, 9.48], [-6.02, 10.03, 9.48], [-6.02, 8.02, 10.69], [-8.02, 10.03, 12.26], [-6.02, 8.02, 15.45], [-8.02, 10.03, 17.02], [-8.02, 8.02, 18.24], [-6.02, 10.03, 18.24], [-6.02, 8.02, 19.45], [-8.02, 10.03, 21.02], [-6.02, 8.02, 24.21], [-8.03, 10.02, 25.72], [-8.03, 8.02, 26.95], [-6.03, 10.03, 26.98], [-6.08, 8.04, 28.19], [-8.08, 10.04, 29.75], [-2.0, 4.01, 6.68], [-4.01, 6.02, 8.27], [-4.01, 4.01, 9.48], [-2.01, 6.02, 9.48], [-2.01, 4.01, 10.69], [-4.01, 6.02, 12.26], [-2.01, 4.01, 15.45], [-4.01, 6.02, 17.02], [-4.01, 4.01, 18.24], [-2.01, 6.02, 18.24], [-2.01, 4.01, 19.45], [-4.01, 6.02, 21.02], [-2.01, 4.01, 24.21], [-3.95, 6.07, 25.87], [-4.01, 4.03, 27.06], [-2.01, 5.92, 27.07], [-1.97, 4.0, 28.19], [-4.23, 5.89, 30.06], [-2.0, 8.02, 6.68], [-4.01, 10.03, 8.27], [-4.01, 8.02, 9.48], [-6.02, 2.01, 9.48], [-2.01, 8.02, 10.69], [-8.02, 2.01, 12.26], [-2.01, 8.02, 15.45], [-8.02, 2.01, 17.02], [-4.01, 8.02, 18.24], [-6.02, 2.01, 18.24], [-2.01, 8.02, 19.45], [-8.02, 2.01, 21.02], [-2.01, 8.02, 24.21], [-3.95, 9.98, 25.85], [-4.11, 8.04, 27.12], [-6.03, 2.11, 27.08], [-2.12, 8.07, 29.68], [-8.25, 2.26, 29.83], [-14.04, 4.01, 6.68], [0.0, 2.0, 8.27], [-16.04, 4.01, 9.48], [-14.04, 6.02, 9.48], [-14.04, 4.01, 10.69], [0.0, 2.01, 12.26], [-14.04, 4.01, 15.45], [0.0, 2.01, 17.02], [0.0, 0.0, 18.24], [-14.04, 6.02, 18.24], [-14.04, 4.01, 19.45], [0.0, 2.01, 21.02], [-14.04, 4.01, 24.21], [-0.01, 2.03, 25.73], [-16.03, 4.02, 26.96], [-14.04, 6.01, 26.94], [-14.04, 4.01, 28.13], [0.08, 2.0, 29.82], [-14.04, 8.02, 6.68], [0.0, 6.02, 8.27], [0.0, 4.01, 9.48], [2.0, 6.02, 9.48], [2.01, 4.01, 10.69], [0.0, 6.02, 12.26], [2.01, 4.01, 15.45], [0.0, 6.02, 17.02], [0.0, 4.01, 18.24], [2.01, 6.02, 18.24], [2.01, 4.01, 19.45], [0.0, 6.02, 21.02], [2.01, 4.01, 24.21], [-0.04, 6.08, 25.88], [0.03, 4.01, 27.01], [2.05, 6.0, 27.01], [-13.99, 7.98, 28.15], [0.11, 5.95, 29.78], [2.01, 8.02, 6.68], [-4.01, 2.0, 8.27], [0.0, 8.02, 9.48], [-2.01, 2.01, 9.48], [2.01, 8.02, 10.69], [-4.01, 2.01, 12.26], [2.01, 8.02, 15.45], [-4.01, 2.01, 17.02], [0.0, 8.02, 18.24], [-2.01, 2.01, 18.24], [2.01, 8.02, 19.45], [-4.01, 2.01, 21.02], [2.01, 8.02, 24.21], [-4.05, 1.97, 25.87], [0.16, 8.04, 27.02], [-1.98, 2.03, 27.01], [2.07, 8.04, 28.16], [-3.84, 2.09, 29.89], [2.94, 6.95, 50.86], [1.94, 4.87, 50.23], [-0.01, 4.2, 49.9], [2.28, 7.77, 49.65], [-2.81, 0.93, 49.85], [1.41, 6.5, 48.96], [-14.35, 3.74, 49.31], [-2.25, 5.45, 49.18], [-11.52, 6.51, 48.6], [-1.09, 4.44, 48.71], [-0.55, 0.26, 48.61], [-1.73, 3.01, 48.23], [-3.79, 1.87, 48.28], [-13.59, 8.14, 48.2], [-14.11, 5.56, 48.26], [-12.93, 6.66, 47.85], [-10.48, 10.59, 47.55], [-0.38, 5.01, 47.33], [1.59, 5.79, 46.79], [-0.35, 1.7, 46.96], [-2.54, 0.98, 46.53], [-12.72, 6.45, 46.25], [-11.15, 10.56, 46.05], [-12.11, 9.26, 45.91], [-12.07, 11.88, 45.77], [-2.0, 6.11, 45.76], [0.02, 7.05, 45.51], [1.31, 4.22, 45.25], [0.74, 8.46, 45.13], [-9.95, 10.6, 44.96], [-4.33, 1.55, 44.67], [-12.49, 7.66, 44.46], [-0.23, 2.26, 44.4], [-1.25, 4.63, 44.39], [0.15, 3.83, 44.2], [-12.33, 5.2, 43.86], [1.72, 8.21, 43.84], [-0.19, 0.38, 43.28], [-3.2, 3.38, 43.29], [-11.32, 9.21, 42.73], [0.71, 4.2, 42.71], [-12.89, 4.83, 42.38], [-14.29, 5.63, 42.18], [-9.26, 11.28, 42.17], [0.55, 6.66, 42.11], [2.69, 6.56, 41.9], [-0.92, 1.57, 41.61], [-12.28, 9.45, 41.44], [-1.72, 7.27, 41.29], [-13.0, 8.04, 41.03], [1.03, 3.13, 40.82], [-2.97, 2.91, 40.8], [0.82, 8.34, 40.71], [-2.14, 1.55, 40.53], [0.5, 5.49, 40.24], [-11.5, 10.04, 40.13], [-3.44, 4.68, 39.65], [-1.43, 8.69, 39.62], [-13.51, 6.03, 39.14], [-1.5, 1.48, 39.03], [-0.13, 5.56, 38.74], [-1.18, 4.32, 38.56], [-0.97, 6.92, 38.47], [3.03, 7.14, 38.45], [-15.01, 4.03, 38.24], [-3.73, 3.31, 37.96], [-14.31, 5.44, 37.85], [1.12, 5.66, 37.72], [0.64, 2.52, 37.42], [-1.5, 2.67, 37.13], [-11.14, 7.3, 37.07], [-12.24, 9.66, 37.12], [-10.86, 8.88, 36.84], [2.71, 8.16, 36.54], [-13.33, 5.31, 36.52], [-1.07, 7.36, 35.95], [1.81, 4.26, 36.2], [-0.37, 4.38, 35.67], [-10.38, 9.24, 35.31], [2.36, 7.66, 35.02], [0.93, 8.42, 34.67], [1.89, 6.08, 34.91], [-14.4, 3.97, 34.81], [-2.34, 5.57, 34.49], [-11.82, 6.61, 34.22], [-1.2, 4.4, 34.24], [3.55, 7.89, 33.98], [-1.87, 2.94, 34.04], [-3.77, 2.09, 33.67], [1.7, 3.5, 34.1], [-13.8, 5.11, 33.17], [-13.2, 6.61, 33.31], [-0.34, 4.91, 32.97], [1.7, 5.25, 32.74], [-13.01, 7.59, 32.04], [-7.09, 4.94, 50.86], [-8.09, 2.86, 50.23], [-6.03, 10.21, 49.9], [-7.75, 5.76, 49.65], [-8.83, 6.94, 49.85], [-8.62, 4.49, 48.96], [-4.32, 5.75, 49.31], [-12.28, 3.44, 49.18], [-1.49, 8.52, 48.6], [-7.11, 10.46, 48.71], [-6.57, 6.28, 48.61], [-7.74, 9.03, 48.23], [-9.8, 7.89, 48.28], [-7.58, 2.12, 48.2], [-4.08, 7.57, 48.26], [-2.9, 8.66, 47.85], [-4.47, 4.58, 47.55], [-10.41, 3.01, 47.33], [-8.44, 3.78, 46.79], [-6.37, 7.72, 46.96], [-8.56, 7.0, 46.53], [-2.69, 8.46, 46.25], [-5.14, 4.55, 46.05], [-6.09, 3.24, 45.91], [-6.05, 5.86, 45.77], [-12.03, 4.11, 45.76], [-10.01, 5.05, 45.51], [-8.72, 2.21, 45.25], [-9.29, 6.45, 45.13], [-3.93, 4.58, 44.96], [-10.35, 7.56, 44.67], [-6.48, 1.65, 44.46], [-6.25, 8.28, 44.4], [-7.26, 10.65, 44.39], [-5.87, 9.85, 44.2], [-2.3, 7.21, 43.86], [-8.31, 6.21, 43.84], [-6.21, 6.4, 43.28], [-9.21, 9.4, 43.29], [-5.3, 3.2, 42.73], [-5.31, 10.22, 42.71], [-2.86, 6.84, 42.38], [-4.26, 7.64, 42.18], [-3.24, 5.27, 42.17], [-9.48, 4.66, 42.11], [-7.34, 4.56, 41.9], [-6.94, 7.59, 41.61], [-6.27, 3.43, 41.44], [-11.75, 5.26, 41.29], [-6.98, 2.02, 41.03], [-4.99, 9.15, 40.82], [-8.99, 8.93, 40.8], [-9.21, 6.33, 40.71], [-8.16, 7.57, 40.53], [-9.53, 3.49, 40.24], [-5.49, 4.02, 40.13], [-9.46, 10.7, 39.65], [-11.46, 6.68, 39.62], [-3.48, 8.04, 39.14], [-7.52, 7.5, 39.03], [-10.16, 3.56, 38.74], [-7.2, 10.34, 38.56], [-11.0, 4.92, 38.47], [-6.99, 5.13, 38.45], [-4.98, 6.04, 38.24], [-9.7, 9.36, 37.89], [-4.25, 7.44, 37.85], [-8.95, 3.51, 37.66], [-5.32, 8.56, 37.38], [-7.48, 8.69, 37.14], [-1.11, 9.25, 37.1], [-6.28, 3.58, 37.12], [-4.87, 2.82, 36.89], [-7.3, 6.18, 36.53], [-3.27, 7.2, 36.56], [-11.15, 5.41, 35.91], [-8.22, 2.27, 36.03], [-6.22, 9.96, 35.35], [-4.33, 3.17, 35.39], [-7.77, 5.73, 35.04], [-9.08, 6.66, 34.7], [-8.51, 4.23, 34.97], [-4.4, 6.04, 34.85], [-12.2, 3.51, 34.83], [-1.72, 8.65, 34.36], [-7.2, 10.45, 34.11], [-6.62, 5.7, 33.93], [-8.05, 9.2, 33.56], [-9.88, 8.19, 33.54], [-7.49, 2.16, 33.47], [-4.15, 7.69, 33.66], [-2.9, 8.64, 33.21], [-10.35, 3.13, 32.93], [-8.42, 3.84, 32.72], [-2.3, 8.42, 31.76]], "largest_force_eV_per_A": 0.09}, "notes_on_the_results": {"warnings": ["Bi₄Si₃O₁₂'s bare levels, and so the dipole, are those of its partly filled plane, and may be far from a real surface's. So may the line-up, where the crystals hardly bond.", "The joined cell has rearranged, moving an atom of Ca in CaHI by 1.5 Å and an atom of O in Bi₄Si₃O₁₂ by 1.2 Å, and another search could end elsewhere.", "The crystals have begun to react or mix, and the values include that. These atoms have lost at least half of their shortest bonds to their own crystal, and are bonded to the other: 1 Ca of CaHI (from H to O).", "The comparison with measurements had no search of the whole zone, and took every spin–orbit shift from r²SCAN, so it doesn't test how the edges of Bi₄Si₃O₁₂ are found here."]}, "run_times": ["structure search with the learned potential PET-MAD and D3 (352 atoms): 1,575 s on 16 vCPUs (AMD EPYC).", "r²SCAN+rVV10 potentials and edges of a bulk crystal in our DFT code, 2 runs (6 to 38 atoms): 4 to 25 s each on 16 vCPUs (AMD EPYC).", "HSE06 band edges of a bulk crystal in our DFT code (6 atoms): 10 s on 16 vCPUs (AMD EPYC).", "HSE06 band edges of a bulk crystal in our DFT code (38 atoms): 42 s on 60 vCPUs (AMD EPYC).", "r²SCAN+rVV10 relaxation of a slab in our DFT code, 3 runs (162 to 352 atoms): 117 to 3,869 s each on 16 vCPUs (AMD EPYC).", "r²SCAN+rVV10 single point of a slab in our DFT code (352 atoms): 711 s on 60 vCPUs (Intel Xeon).", "r²SCAN+rVV10 single point of a slab in our DFT code, 2 runs (162 to 190 atoms): 271 to 272 s each on 16 vCPUs (AMD EPYC).", "HSE06 band edges of CaHI, at listed points and over the zone, in our DFT code (6 atoms): 13 s on 16 vCPUs (AMD EPYC).", "HSE06 band edges of Bi₄Si₃O₁₂, at listed points and over the zone, in our DFT code (38 atoms): 83 s on 16 vCPUs (Intel Xeon).", "HSE06 band edges of Bi₄Si₃O₁₂ over the zone, without and with spin–orbit coupling, each started from r²SCAN, in our DFT code (38 atoms): 3,776 s on 16 vCPUs (Intel Xeon)."]}